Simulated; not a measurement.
{"formula": "BaBiF5", "space_group": "Pbcm", "property": "band gap", "method": {"name": "HSE06, without phonons or spin–orbit coupling, but for the values that name the coupling", "program": "dft", "known_error": "In our tests on 56 compounds of Tl, Pb or Bi, HSE06 without spin–orbit coupling missed the measured gap by 0.5 eV on average, and was usually too wide."}, "notes": ["The change that spin–orbit coupling makes to the gap is from HSE06 made self-consistent with it.", "In our tests on 16 gaps under 4 eV, HSE06 with the coupling was 0.2 eV narrower than measured on average, and it can be 1 eV narrower in an ionic crystal.", "Coordinates of k are in the reciprocal axes of the conventional cell."], "values": {"band_gap_eV": 6.9, "gap_type": "indirect", "valence_top_at": "zone-boundary point k = (0.5, 0, 0)", "conduction_bottom_at": "Γ", "least_direct_gap_eV": 6.95, "least_direct_gap_at": "zone-boundary point k = (0.5, 0, 0)", "band_gap_with_spin_orbit_eV": 6.31, "least_direct_gap_with_spin_orbit_eV": 6.35}, "structure": {"cell": {"a": 4.605, "b": 9.173, "c": 11.837}, "sites": [["Ba", "4c", 0.024, 0.25, 0], ["Bi", "4d", 0.4015, 0.0538, 0.25], ["F", "4d", 0.085, 0.2169, 0.25], ["F", "8e", 0.0926, 0.5104, 0.6155], ["F", "8e", 0.4647, 0.7057, 0.115]], "relaxed_in": "r²SCAN", "starting_structure": "a guess, made by putting other elements into another crystal's structure, and relaxing or resizing it with learned potentials"}, "ground_state": {"method": "r²SCAN", "program": "dft", "energy_above_hull_meV_per_atom": 49, "band_gap_eV": 5.99, "band_gap_with_spin_orbit_eV": 5.38, "magnetic_order": "none"}, "run_times": {"this_property": ["HSE06 single point with band energies (28 atoms, 12 k-points, bands at 4 k-points): 30 s on 16 vCPUs (AMD EPYC).", "HSE06 single point (28 atoms, 8 k-points): 16 s on 16 vCPUs (AMD EPYC).", "HSE06+SOC single point (28 atoms, 8 k-points): 1.9 min on 16 vCPUs (AMD EPYC).", "Together these used 43 vCPU-minutes."]}}